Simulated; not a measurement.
{"formula": "In7Se10", "space_group": "R32", "property": "surface energy and band edges", "of": {"face": "(1 0 -1 0)", "termination": "Se, with Se at 0.25 Å, In at 0.77 Å, half a plane of Se at 1.44 Å, Se at 1.69 Å, InSe at 1.81 Å, Se at 1.93 Å, In3Se at 2.37 Å and Se at 3.10 Å beneath it as cut"}, "method": {"name": "r²SCAN+rVV10 on a slab", "program": "dft"}, "notes": ["The cut isn't flat, but goes round some atoms.", "The cut breaks 3.2 In–Se (2.63 to 2.64 Å) bonds per nm², for the two new faces together.", "The slab is bare and stoichiometric. A learned potential (PET-OMat) chose its cut and starting positions, from which r²SCAN+rVV10 relaxed it, with its middle held.", "The remaining notes are on the crystal's structure and ground state.", "The gap in r²SCAN+rVV10 is typically 20 to 30% too narrow, by our tests."], "caution": "Some of these results are doubtful; see the notes after them.", "structure": {"cell": {"a": 13.913, "c": 17.938}, "sites": [["In", "6c", 0, 0, 0.0766], ["In", "18f", -0.0008, 0.5753, 0.7485], ["In", "18f", 0.0881, 0.8915, 0.2708], ["Se", "6c", 0, 0, 0.3336], ["Se", "9d", 0.3984, 0, 0], ["Se", "9e", 0.8357, 0, 0.5], ["Se", "18f", 0.031, 0.5689, 0.3966], ["Se", "18f", 0.0448, 0.1936, 0.132]], "relaxed_in": "r²SCAN+rVV10", "starting_structure": "a guess, made by putting other elements into another crystal's structure, and relaxing or resizing it with learned potentials", "slab": {"atoms": 170, "thickness_A": 20.1, "surface_cell": {"a": 13.91, "b": 17.94, "gamma": 90.0}}}, "values": {"surface_energy_J_per_m2": null, "ionisation_energy_eV": null, "electron_affinity_eV": null}, "ground_state": {"method": "r²SCAN+rVV10", "program": "dft", "energy_above_hull_meV_per_atom": 10, "magnetic_order": "none"}, "notes_on_the_results": {"notes": ["More than 3.5 Å below the face, neighbouring atoms move 0.6 Å against each other as the slab relaxes, so it may no longer be a piece of this crystal. So its figures are unreliable, and none is given as a value."], "on_the_method": {"known_error": "None applies, since it gives no value."}}, "run_times": {"this_property": ["The learned potential PET-OMat, first guess at the structure, which DFT may not use (34 atoms): 11 s on 4 vCPUs (Intel Xeon).", "The learned potential PET-OMat, screening and relaxations of candidate slabs, 4 runs: from 89 s (at most 128 atoms, 1 face) to 5.4 min (at most 128 atoms, 10 faces) on 16 vCPUs (AMD EPYC), summing to 14 min.", "r²SCAN+rVV10 single point, 18 runs: from 18 s (34 atoms, 24 k-points) to 19 min (102 atoms, 36 k-points, cell with vacuum) on 16 vCPUs, summing to 83 min.", "r²SCAN+rVV10 single point, 2 runs (34 atoms): 59 s (12 k-points) and 85 s (16 k-points) on 4 vCPUs (Intel Xeon).", "r²SCAN+rVV10 relaxation in a fixed cell, 6 runs (cell with vacuum): from 46 s (68 atoms, 4 k-points, 6 steps) to 9.6 min (170 atoms, 2 k-points, 8 steps) on 16 vCPUs, summing to 24 min.", "r²SCAN+rVV10 single point with band energies, 3 runs: from 19 s (34 atoms, 3×3×3 k-mesh, bands at 1 k-point) to 10 min (102 atoms, 4 k-points, bands at 14 k-points, cell with vacuum) on 16 vCPUs, summing to 14 min.", "r²SCAN+rVV10 single point with band energies (170 atoms, 4 k-points, bands at 12 k-points, cell with vacuum): 7.6 min on 32 vCPUs (AMD EPYC).", "r²SCAN+rVV10 single point with band energies (34 atoms, 2×2×2 k-mesh, bands at 1 k-point): 37 s on 4 vCPUs (Intel Xeon).", "HSE06 single point (34 atoms, 2×2×2 k-mesh): 32 s on 32 vCPUs (AMD EPYC).", "HSE06 single point (68 atoms, 2 k-points, cell with vacuum): 3.2 min on 16 vCPUs (Intel Xeon).", "Together these used 41 vCPU-hours.", "These runs were for 5 cuts of its faces together."]}}